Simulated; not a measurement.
{"series": "Adsorption of compounds of Al on Si(100)-(2×1), with one OH and one H on each dimer, and every OH on the same side of the row, beyond DFT", "what_changes": "the ligands", "about": "These values are gathered from the members' own records, and the series may have further members that aren't given here. A pair of members is compared in the methods that have both. The methods disagree on it if two put it in opposite orders, each by more than any stated margin, and it's otherwise too close to tell if one is within that margin. Signs are counted likewise. A percentage is null where the mean size is within the margin. Agreement between methods doesn't show that they're right.", "quantities": [{"quantity": "adsorption energy, in eV", "methods_and_checks": ["Plane-wave PAW DFT, with one adsorbate in a periodic slab's cell. A learned potential proposed the poses, r²SCAN+rVV10 relaxed the best, and the other functionals took its lowest structure, which they relaxed again on metals and left as it was elsewhere, so another form may be lower in them. Each value is for the lowest structure found in which the adsorbate stays whole, counted from the clean slab and the free adsorbate, and is negative for binding. A member that reacted in every start, or in effect in its lowest structure, is missing. Reactions weren't searched for and no barrier was calculated, so a member with no remark on a lower product may be only metastable too. Members can also differ in their cell, as each one's coverage shows, and unlike surfaces in their slab's thickness and in how fully they're ended. The methods beyond DFT are single points on r²SCAN+rVV10's structures. The RPA takes the whole slab and PBEsol's orbitals, and rSE adds renormalised single excitations. A CCSD(T)-corrected value is RPA+rSE's on the slab, or failing that r²SCAN+rVV10's, plus CCSD(T)'s difference from it on a capped cluster."], "members": [{"member": "AlCl3", "note": "0.8 per nm²; Al bonded to the surface's O at 1.84 Å, hydrogen-bonded; counted from a metastable form of the clean slab; counted from the monomer, though its vapour can be largely dimers; in r²SCAN+rVV10 its class is unchecked against measurements; in CCSD(T) its class is unchecked against measurements", "CCSD(T)-corrected": -1.98, "RPA+rSE": -1.98, "RPA": -1.81, "r²SCAN+rVV10": -2.0, "rev-vdW-DF2": -1.84, "RPBE-D3": -1.67, "HSE06-D3": -2.07, "ωB97M-V": -2.06}, {"member": "AlMe2Cl", "note": "0.8 per nm²; Al bonded to the surface's O at 1.91 Å, hydrogen-bonded; counted from a metastable form of the clean slab; counted from the monomer, though its vapour can be largely dimers; in r²SCAN+rVV10 its class is unchecked against measurements; in CCSD(T) its class is unchecked against measurements", "CCSD(T)-corrected": -1.58, "RPA+rSE": -1.61, "RPA": -1.42, "r²SCAN+rVV10": -1.62, "rev-vdW-DF2": -1.49, "RPBE-D3": -1.32, "HSE06-D3": -1.65, "ωB97M-V": -1.66}, {"member": "AlMe3", "note": "0.8 per nm²; Al bonded to the surface's O at 1.95 Å; counted from a metastable form of the clean slab; counted from the monomer, though its vapour can be largely dimers; the search also met a lower product of a reaction, at -1.91 eV in r²SCAN+rVV10; in r²SCAN+rVV10 its class is unchecked against measurements; in CCSD(T) its class is unchecked against measurements", "CCSD(T)-corrected": -1.25, "RPA+rSE": -1.28, "RPA": -1.09, "r²SCAN+rVV10": -1.3, "rev-vdW-DF2": -1.15, "RPBE-D3": -1.03, "HSE06-D3": -1.31, "ωB97M-V": -1.34}], "agreement": {"margin": 0.05, "all methods": {"on_each_member's_sign": {"agree": 3, "disagree": 0}, "on_each_pair's_order": {"agree": 3, "disagree": 0}}, "RPA+rSE against CCSD(T)-corrected": {"on_each_member's_sign": {"agree": 3, "disagree": 0}, "on_each_pair's_order": {"agree": 3, "disagree": 0}, "mean_difference": -0.02, "mean_absolute_difference_as_percent_of_the_mean_size": 1.2, "mean_absolute_difference_in_changes_between_members_as_percent_of_their_mean_size": 4.1}, "RPA against CCSD(T)-corrected": {"on_each_member's_sign": {"agree": 3, "disagree": 0}, "on_each_pair's_order": {"agree": 3, "disagree": 0}, "mean_difference": 0.163, "mean_absolute_difference_as_percent_of_the_mean_size": 10.2, "mean_absolute_difference_in_changes_between_members_as_percent_of_their_mean_size": 1.4}, "r²SCAN+rVV10 against CCSD(T)-corrected": {"on_each_member's_sign": {"agree": 3, "disagree": 0}, "on_each_pair's_order": {"agree": 3, "disagree": 0}, "mean_difference": -0.0367, "mean_absolute_difference_as_percent_of_the_mean_size": 2.3, "mean_absolute_difference_in_changes_between_members_as_percent_of_their_mean_size": 4.1}, "rev-vdW-DF2 against CCSD(T)-corrected": {"on_each_member's_sign": {"agree": 3, "disagree": 0}, "on_each_pair's_order": {"agree": 3, "disagree": 0}, "mean_difference": 0.11, "mean_absolute_difference_as_percent_of_the_mean_size": 6.9, "mean_absolute_difference_in_changes_between_members_as_percent_of_their_mean_size": 6.8}, "RPBE-D3 against CCSD(T)-corrected": {"on_each_member's_sign": {"agree": 3, "disagree": 0}, "on_each_pair's_order": {"agree": 3, "disagree": 0}, "mean_difference": 0.263, "mean_absolute_difference_as_percent_of_the_mean_size": 16.4, "mean_absolute_difference_in_changes_between_members_as_percent_of_their_mean_size": 12.3}, "HSE06-D3 against CCSD(T)-corrected": {"on_each_member's_sign": {"agree": 3, "disagree": 0}, "on_each_pair's_order": {"agree": 3, "disagree": 0}, "mean_difference": -0.0733, "mean_absolute_difference_as_percent_of_the_mean_size": 4.6, "mean_absolute_difference_in_changes_between_members_as_percent_of_their_mean_size": 4.1}, "ωB97M-V against CCSD(T)-corrected": {"on_each_member's_sign": {"agree": 3, "disagree": 0}, "on_each_pair's_order": {"agree": 3, "disagree": 0}, "mean_difference": -0.0833, "mean_absolute_difference_as_percent_of_the_mean_size": 5.2, "mean_absolute_difference_in_changes_between_members_as_percent_of_their_mean_size": 1.4}}}]}